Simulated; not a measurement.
{"formula": "Sn(AsO4)(OH)", "space_group": "P-1", "property": "Bader charges", "method": {"name": "r²SCAN, with Bader's analysis of the density", "program": "our DFT code", "known_error": "In our tests on over 100 crystals, our DFT code's and VASP's mean charges of an element differed by 0.01 e in the median, and by about 0.3 e at most, in perchlorates, where our DFT code's match a calculation with all the electrons."}, "notes": ["Sites are numbered by element in the order of the structure's list, and are given only where an element's atoms differ by 0.05 e or more.", "A Bader charge is not an oxidation state: in a salt it's usually smaller, and in an alloy it also counts how the atoms share the space.", "Our own script averages the atoms' charges, and gives any maximum of the density on a bond between two like atoms of a non-metal or metalloid to those atoms.", "The values leave out spin–orbit coupling.", "The remaining notes are on the crystal's structure and ground state.", "The gap in r²SCAN is typically 20 to 30% too narrow, by our tests."], "values": {"mean_charges_e": {"Sn": 2.69, "H": 0.64, "As": 2.89, "O": -1.25}, "charges_of_unlike_sites_e": {"O1": -1.22, "O2": -1.27, "O3": -1.24, "O4": -1.25, "O5": -1.24}, "mean_basin_volumes_Å3": {"Sn": 9.7, "H": 2.0, "As": 7.5, "O": 16.0}}, "structure": {"cell": {"a": 5.47, "b": 5.487, "c": 7.609, "alpha": 105.29, "beta": 107.97, "gamma": 101.58}, "sites": [["Sn", "1a", 0, 0, 0], ["Sn", "1b", 0, 0, 0.5], ["H", "2i", 0.3116, 0.9364, 0.3057], ["As", "2i", 0.3199, 0.6748, 0.7623], ["O", "2i", 0.0899, 0.6761, 0.866], ["O", "2i", 0.1209, 0.9276, 0.2637], ["O", "2i", 0.2482, 0.3772, 0.5927], ["O", "2i", 0.3276, 0.9044, 0.6481], ["O", "2i", 0.3721, 0.2435, 0.0621]], "relaxed_in": "r²SCAN", "starting_structure": "a guess, made by putting other elements into another crystal's structure, and relaxing or resizing it with learned potentials"}, "ground_state": {"method": "r²SCAN", "program": "our DFT code", "energy_above_hull_meV_per_atom": 0, "magnetic_order": "none"}, "run_times": {"this_property": ["Our DFT code, r²SCAN single point with Bader charges (16 atoms, 245 k-points): 12 s on 16 vCPUs (AMD EPYC)."]}}